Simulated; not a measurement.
{"material": "Pm-3m ErMg(110) on P-3m1 ZrSe₂(0001)", "family": "metals on semiconductors and insulators", "design": {"substrate": "ZrSe2", "film": "ErMg", "fit": 1}, "method": "One abrupt interface between two stoichiometric slabs in vacuum, at 0 K, with the film strained to the substrate. Indices are on the axes of each space group's standard setting. Each crystal was relaxed beforehand in r²SCAN+rVV10 in VASP. The learned potential PET-MAD ranked its faces and endings, and with D3 chose the arrangement, and but for magnetic metals and some other magnets set the film's thinning and inner displacements and each slab's far face, which DFT holds as they are. r²SCAN+rVV10 in our DFT code (PAW, 480 eV, dipole correction) relaxed up to 6 Å on each side of the interface, and the same atoms of each slab alone, for up to three pairs of endings. The values are those of the pair with the highest work of separation less the cost of its two cuts, which is the potential's less what the bare slabs gain in DFT. Band edges are those of the unstrained bulk crystals in HSE06, plus any spin–orbit shift from r²SCAN in VASP, lined up by the atoms' potentials in each slab's middle, and followed to the interface along any field there.", "check_against_measurements": {"summary": "The barriers were compared with published measurements on 249 pairs, whatever face was measured and with a pair's two barriers related by its measured gap, and were 0.45 eV off for electrons and 0.53 for holes (root mean square), with the largest misses on wide gaps. Their differences between two substrates under one metal beat predicting none, though for electrons only narrowly without the gaps of over 5 eV, but those between two metals on one substrate didn't: they were 0.44 eV off against 0.38, though 70% of those measured at 0.2 eV or more had the right sign. The works were compared with those of 62 pairs, mostly from liquid drops on ceramics or glass and then raised by 28% (the median by which the solid metals' calculated surface energies exceed their liquids' measured surface tensions), and were 0.76 J/m² too high on average, most of all on nitrides, SiC and diamond, and their differences were worse than predicting none (1.04 against 0.54 J/m²). The dipole is unchecked. Where two metals' barriers were calculated to differ by 0.65 eV or more, the measured difference was typically a third of that, so a ranking of metals is the calculation's, and may not hold in real contacts. The 25 electron barriers that were calculated at 0.6 eV or less, with 1.5 eV or more for holes, were 0.5 eV too low on average. About a fifth of the library was added after this comparison: most of its magnets, ordered alloys and semimetals, every crystal of over 24 atoms, and those with Pr, Nd or a noble gas. Eleven electron barriers with those metals, seven of them Cr's, were then 0.77 eV off, or 0.43 without Cr on BN, which was 2.2 eV too low. Three more were stopped unfinished.", "properties": {"electron barrier": {"bar": "missed, with an error in a change of substrate of 0.63 eV, against a bar of 0.40 and 1.31 for predicting no change", "least_change_taken_as_resolved": "0.65 eV"}, "hole barrier": {"bar": "missed, with an error in a change of substrate of 0.80 eV, against a bar of 0.40 and 1.71 for predicting no change", "least_change_taken_as_resolved": "0.8 eV"}}, "failed": {"a barrier's change between two metals on one substrate": "an error of 0.44 eV, against a bar of 0.40 and 0.38 for predicting no change", "work of separation": "an error in a change of 1.04 J/m², against a bar of 0.45 and 0.54 for predicting no change"}}, "known_limit": "Against measurements of liquid metals on crystals with a gap, this method's works of separation did worse than predicting no change. They are those of ideal, clean faces, and can be many times the measured ones, above all on diamond, SiC and nitrides. Where our DFT code holds a lanthanide's 4f shell in the core, it uses pslibrary's PAW files with an added f projector. That projector was set by agreement with VASP, so a repeat in VASP isn't wholly independent.", "warnings": ["The 4f electrons of Er are held in the core, as for a trivalent atom, by pslibrary's PAW files with an added f projector that was set by agreement with VASP.", "Nothing tests how far the two crystals would react in time, or whether this interface could be grown. Other faces, endings or oxygen contents can give very different values."], "caution": "Some of these results are doubtful; see the notes after them.", "substrate": {"formula": "ZrSe2", "space_group": "P-3m1", "lattice_lengths_A": [3.796, 3.796, 6.192], "face": "(0001)", "cells_in_the_ending": 1, "outer_planes_before_relaxing": "Se, Zr at 1.6 Å", "on_the_relaxed_bare_face": "each element's outermost atom lies at a depth of 0.0 Å for Se and 1.6 Å for Zr", "hse06_gap_eV": 0.85, "r2scan_rvv10_gap_without_spin_orbit_coupling_eV": 0.6, "spin_orbit_coupling_included": true, "bare_ionisation_energy_eV": 5.94, "bare_electron_affinity_eV": 5.1}, "film": {"formula": "ErMg", "space_group": "Pm-3m", "lattice_lengths_A": [3.749, 3.749, 3.749], "face": "(110)", "cells_in_the_ending": 1, "outer_planes_before_relaxing": "ErMg, ErMg at 2.7 Å", "on_the_relaxed_bare_face": "each element's outermost atom lies at a depth of 0.0 Å for Mg and 0.2 Å for Er", "note": "The lattice lengths are the unstrained crystal's, and the bare levels the strained film's.", "bare_work_function_eV": 3.72}, "fit": "6 cells of ErMg(110) on 10 of ZrSe₂(0001), with [1-11] along [1-100], in 124.8 Å² and 180 atoms; the film is strained by +3.4% and +1.3% in the plane and −1.1% along its normal", "values": {"electron_barrier_eV": 0.14, "hole_barrier_eV": 0.71, "work_of_separation_J_per_m2": 1.71, "shortest_distance_across_A": 2.6, "interface_dipole_eV": -1.52}, "standard_errors": {"electron_barrier_eV": 0.2, "hole_barrier_eV": 0.2, "interface_dipole_eV": 0.2}, "definitions": {"electron_barrier_eV": "The substrate's conduction edge less the Fermi level.", "hole_barrier_eV": "The Fermi level less the substrate's valence edge.", "work_of_separation_J_per_m2": "The energy to part the interface into two relaxed slabs, with the film still strained.", "shortest_distance_across_A": "The shortest distance between an atom of the substrate and one of the film.", "interface_dipole_eV": "How far joining raises the film's levels against the substrate's, from where a common vacuum level puts them.", "standard_errors": "Rough allowances for tied endings, a field in a slab, charge in r²SCAN's bands or a semimetal's gap on the k-mesh. They aren't statistical, and leave out the method's own error."}, "search": ["the learned potential PET-MAD, with D3's dispersion, relaxed 32 placings, and has a work of separation of 1.83 J/m² for this one", "ZrSe₂ ends, before relaxing and in one cell of its face, in Se, Zr at 1.6 Å", "ErMg ends, before relaxing and in one cell of its face, in ErMg, ErMg at 2.7 Å", "the potential has no spin, and was given Y in place of Er"], "other_endings": [], "bonding": "shortest distance across 2.60 Å (Mg–Se, the film's atom first); contacts within 1.17 times their covalent radii and 0.7 Å of both atoms' shortest: Mg–Se 4.8 per nm² at 2.60–2.78 Å, Er–Se 13.6 per nm² at 2.69–3.38 Å", "structure": {"cell_A": [[0.0, 6.575, 0.0], [-18.979, 0.0, 0.0], [0.0, 0.0, 48.0]], "symbols": "Se Zr Se Se Zr Se Se Zr Se Se Zr Se Se Zr Se Se Zr Se Se Zr Se Se Zr Se Se Zr Se Se Zr Se Se Zr Se Se Zr Se Se Zr Se Se Zr Se Se Zr Se Se Zr Se Se Zr Se Se Zr Se Se Zr Se Se Zr Se Se Zr Se Se Zr Se Se Zr Se Se Zr Se Se Zr Se Se Zr Se Se Zr Se Se Zr Se Se Zr Se Se Zr Se Se Zr Se Se Zr Se Se Zr Se Se Zr Se Se Zr Se Se Zr Se Se Zr Se Se Zr Se Se Zr Se Se Zr Se Er Mg Er Mg Er Mg Er Mg Er Mg Er Mg Er Mg Er Mg Er Mg Er Mg Er Mg Er Mg Er Mg Er Mg Er Mg Er Mg Er Mg Er Mg Er Mg Er Mg Er Mg Er Mg Er Mg Er Mg Er Mg Er Mg Er Mg Er Mg Er Mg Er Mg", "substrate_atoms": 120, "positions_from_the_learned_potential_A": [[-13.28, 1.1, 6.75], [-15.19, 6.57, 8.31], [-15.19, 2.19, 9.87], [-13.29, 1.1, 12.89], [-15.18, 0.0, 14.45], [-15.18, 2.19, 16.02], [-13.29, 1.1, 19.08], [-15.18, 0.0, 20.65], [-15.18, 2.19, 22.21], [-13.29, 1.11, 25.4], [-15.18, 0.05, 26.94], [-15.36, 2.3, 28.56], [-15.18, 4.38, 6.75], [-17.09, 3.28, 8.31], [-17.08, 5.48, 9.87], [-15.18, 4.38, 12.89], [-17.08, 3.29, 14.45], [-17.08, 5.48, 16.02], [-15.18, 4.38, 19.08], [-17.08, 3.29, 20.65], [-17.08, 5.48, 22.21], [-15.16, 4.44, 25.38], [-17.11, 3.28, 26.78], [-17.29, 5.49, 28.51], [-9.49, 1.1, 6.75], [-11.39, 6.57, 8.31], [-11.39, 2.19, 9.87], [-9.49, 1.1, 12.89], [-11.39, 0.0, 14.45], [-11.39, 2.19, 16.02], [-9.49, 1.1, 19.08], [-11.39, 0.0, 20.65], [-11.39, 2.19, 22.21], [-9.51, 1.07, 25.26], [-11.34, 6.55, 26.87], [-11.35, 2.21, 28.53], [-11.39, 4.38, 6.75], [-13.29, 3.28, 8.31], [-13.29, 5.48, 9.87], [-11.39, 4.38, 12.89], [-13.29, 3.29, 14.45], [-13.29, 5.48, 16.02], [-11.39, 4.38, 19.08], [-13.29, 3.29, 20.65], [-13.29, 5.48, 22.21], [-11.4, 4.36, 25.35], [-13.31, 3.31, 26.93], [-13.22, 5.54, 28.62], [-5.69, 1.1, 6.75], [-7.6, 6.57, 8.31], [-7.59, 2.19, 9.87], [-5.69, 1.1, 12.89], [-7.59, 0.0, 14.45], [-7.59, 2.19, 16.02], [-5.69, 1.1, 19.08], [-7.59, 0.0, 20.65], [-7.59, 2.19, 22.21], [-5.73, 1.14, 25.13], [-7.53, 6.54, 26.7], [-7.45, 2.05, 28.44], [-7.59, 4.38, 6.75], [-9.49, 3.28, 8.31], [-9.49, 5.48, 9.87], [-7.59, 4.38, 12.89], [-9.49, 3.29, 14.45], [-9.49, 5.48, 16.02], [-7.59, 4.38, 19.08], [-9.49, 3.29, 20.65], [-9.49, 5.48, 22.21], [-7.63, 4.33, 25.22], [-9.47, 3.23, 26.82], [-9.33, 5.48, 28.47], [-1.9, 1.1, 6.75], [-3.8, 6.57, 8.31], [-3.8, 2.19, 9.87], [-1.9, 1.1, 12.89], [-3.8, 0.0, 14.45], [-3.8, 2.19, 16.02], [-1.9, 1.1, 19.08], [-3.8, 0.0, 20.65], [-3.8, 2.19, 22.21], [-1.89, 1.02, 25.06], [-3.85, 6.56, 26.59], [-3.63, 2.22, 28.22], [-3.79, 4.38, 6.75], [-5.7, 3.28, 8.31], [-5.7, 5.48, 9.87], [-3.8, 4.38, 12.89], [-5.69, 3.29, 14.45], [-5.69, 5.48, 16.02], [-3.8, 4.38, 19.08], [-5.69, 3.29, 20.65], [-5.69, 5.48, 22.21], [-3.83, 4.36, 25.09], [-5.68, 3.32, 26.73], [-5.58, 5.51, 28.45], [-17.08, 1.1, 6.75], [-0.0, 6.57, 8.31], [-0.0, 2.19, 9.87], [-17.08, 1.1, 12.89], [0.0, 0.0, 14.45], [-0.0, 2.19, 16.02], [-17.08, 1.1, 19.08], [0.0, 0.0, 20.65], [-0.0, 2.19, 22.21], [-17.02, 1.08, 25.28], [-0.05, 6.55, 26.67], [-0.09, 2.14, 28.42], [-18.98, 4.38, 6.75], [-1.9, 3.28, 8.31], [-1.9, 5.48, 9.87], [-18.98, 4.38, 12.89], [-1.9, 3.29, 14.45], [-1.9, 5.48, 16.02], [-18.98, 4.38, 19.08], [-1.9, 3.29, 20.65], [-1.9, 5.48, 22.21], [-18.89, 4.38, 25.11], [-1.86, 3.24, 26.49], [-2.01, 5.34, 28.2], [-1.45, 5.54, 41.09], [-1.44, 2.26, 41.25], [-18.84, 1.16, 38.6], [-3.02, 0.07, 38.51], [-1.44, 5.54, 35.89], [-1.44, 2.25, 35.89], [-18.71, 1.34, 33.24], [-2.84, 6.54, 32.96], [-0.66, 6.41, 30.3], [-1.57, 2.96, 30.59], [-4.61, 1.16, 41.09], [-4.61, 4.45, 41.25], [-3.02, 3.35, 38.6], [-6.18, 2.26, 38.51], [-4.6, 1.16, 35.89], [-4.6, 4.45, 35.89], [-3.11, 3.23, 33.28], [-6.37, 2.42, 33.06], [-4.82, 1.17, 30.42], [-4.13, 4.57, 30.67], [-10.94, 5.54, 41.09], [-10.93, 2.26, 41.25], [-9.35, 1.16, 38.6], [-12.51, 0.07, 38.51], [-10.93, 5.54, 35.89], [-10.93, 2.25, 35.89], [-9.44, 1.0, 33.43], [-12.67, 0.1, 33.21], [-10.99, 5.58, 30.67], [-10.47, 2.41, 30.98], [-7.77, 3.35, 41.09], [-7.77, 0.06, 41.25], [-6.19, 5.54, 38.6], [-9.35, 4.45, 38.51], [-7.77, 3.35, 35.89], [-7.77, 0.06, 35.89], [-6.1, 5.71, 33.22], [-9.19, 4.32, 33.13], [-7.43, 4.15, 30.22], [-8.0, 0.7, 30.79], [-14.1, 1.16, 41.09], [-14.1, 4.45, 41.25], [-12.51, 3.35, 38.6], [-15.67, 2.26, 38.51], [-14.09, 1.16, 35.89], [-14.09, 4.45, 35.89], [-12.42, 3.39, 33.35], [-15.46, 2.18, 33.07], [-13.47, 1.36, 30.3], [-14.14, 4.59, 30.94], [-17.26, 3.35, 41.09], [-17.26, 0.06, 41.25], [-15.68, 5.54, 38.6], [-18.84, 4.45, 38.51], [-17.26, 3.35, 35.89], [-17.26, 0.06, 35.89], [-15.77, 5.45, 33.39], [-18.98, 4.62, 33.05], [-17.28, 3.37, 30.47], [-16.5, 0.16, 30.78]], "relaxed_positions_A": [[-13.28, 1.1, 6.75], [-15.19, 6.57, 8.31], [-15.19, 2.19, 9.87], [-13.29, 1.1, 12.89], [-15.18, 0.0, 14.45], [-15.18, 2.19, 16.02], [-13.29, 1.1, 19.08], [-15.18, 0.0, 20.65], [-15.18, 2.19, 22.21], [-13.27, 1.11, 25.45], [-15.17, 0.09, 27.0], [-15.38, 2.3, 28.63], [-15.18, 4.38, 6.75], [-17.09, 3.28, 8.31], [-17.08, 5.48, 9.87], [-15.18, 4.38, 12.89], [-17.08, 3.29, 14.45], [-17.08, 5.48, 16.02], [-15.18, 4.38, 19.08], [-17.08, 3.29, 20.65], [-17.08, 5.48, 22.21], [-15.16, 4.46, 25.36], [-17.02, 3.23, 26.8], [-17.31, 5.5, 28.53], [-9.49, 1.1, 6.75], [-11.39, 6.57, 8.31], [-11.39, 2.19, 9.87], [-9.49, 1.1, 12.89], [-11.39, 0.0, 14.45], [-11.39, 2.19, 16.02], [-9.49, 1.1, 19.08], [-11.39, 0.0, 20.65], [-11.39, 2.19, 22.21], [-9.49, 1.06, 25.26], [-11.29, 6.49, 26.84], [-11.37, 2.14, 28.51], [-11.39, 4.38, 6.75], [-13.29, 3.28, 8.31], [-13.29, 5.48, 9.87], [-11.39, 4.38, 12.89], [-13.29, 3.29, 14.45], [-13.29, 5.48, 16.02], [-11.39, 4.38, 19.08], [-13.29, 3.29, 20.65], [-13.29, 5.48, 22.21], [-11.41, 4.31, 25.37], [-13.38, 3.3, 26.96], [-13.2, 5.55, 28.64], [-5.69, 1.1, 6.75], [-7.6, 6.57, 8.31], [-7.59, 2.19, 9.87], [-5.69, 1.1, 12.89], [-7.59, 0.0, 14.45], [-7.59, 2.19, 16.02], [-5.69, 1.1, 19.08], [-7.59, 0.0, 20.65], [-7.59, 2.19, 22.21], [-5.74, 1.16, 25.17], [-7.5, 6.56, 26.78], [-7.46, 2.05, 28.5], [-7.59, 4.38, 6.75], [-9.49, 3.28, 8.31], [-9.49, 5.48, 9.87], [-7.59, 4.38, 12.89], [-9.49, 3.29, 14.45], [-9.49, 5.48, 16.02], [-7.59, 4.38, 19.08], [-9.49, 3.29, 20.65], [-9.49, 5.48, 22.21], [-7.64, 4.35, 25.28], [-9.42, 3.19, 26.86], [-9.35, 5.45, 28.5], [-1.9, 1.1, 6.75], [-3.8, 6.57, 8.31], [-3.8, 2.19, 9.87], [-1.9, 1.1, 12.89], [-3.8, 0.0, 14.45], [-3.8, 2.19, 16.02], [-1.9, 1.1, 19.08], [-3.8, 0.0, 20.65], [-3.8, 2.19, 22.21], [-1.92, 1.01, 25.08], [-3.93, 6.54, 26.66], [-3.63, 2.22, 28.23], [-3.79, 4.38, 6.75], [-5.7, 3.28, 8.31], [-5.7, 5.48, 9.87], [-3.8, 4.38, 12.89], [-5.69, 3.29, 14.45], [-5.69, 5.48, 16.02], [-3.8, 4.38, 19.08], [-5.69, 3.29, 20.65], [-5.69, 5.48, 22.21], [-3.84, 4.36, 25.09], [-5.7, 3.35, 26.81], [-5.57, 5.49, 28.53], [-17.08, 1.1, 6.75], [-0.0, 6.57, 8.31], [-0.0, 2.19, 9.87], [-17.08, 1.1, 12.89], [0.0, 0.0, 14.45], [0.0, 2.19, 16.02], [-17.08, 1.1, 19.08], [0.0, 0.0, 20.65], [0.0, 2.19, 22.21], [-17.03, 1.06, 25.28], [-0.06, 6.55, 26.64], [-0.1, 2.14, 28.43], [-18.98, 4.38, 6.75], [-1.9, 3.28, 8.31], [-1.9, 5.48, 9.87], [-18.98, 4.38, 12.89], [-1.9, 3.29, 14.45], [-1.9, 5.48, 16.02], [-18.98, 4.38, 19.08], [-1.9, 3.29, 20.65], [-1.9, 5.48, 22.21], [-18.88, 4.37, 25.15], [-1.9, 3.25, 26.47], [-1.98, 5.34, 28.21], [-1.43, 5.57, 41.02], [-1.43, 2.29, 41.19], [-18.83, 1.19, 38.53], [-3.01, 0.1, 38.45], [-1.42, 5.57, 35.83], [-1.42, 2.28, 35.83], [-18.68, 1.33, 33.22], [-2.85, 6.56, 32.95], [-0.67, 6.37, 30.33], [-1.55, 2.93, 30.63], [-4.59, 1.19, 41.02], [-4.59, 4.48, 41.19], [-3.01, 3.38, 38.53], [-6.17, 2.29, 38.45], [-4.59, 1.19, 35.83], [-4.59, 4.48, 35.83], [-3.12, 3.21, 33.28], [-6.35, 2.46, 33.04], [-4.81, 1.19, 30.42], [-4.13, 4.57, 30.73], [-10.92, 5.57, 41.02], [-10.92, 2.29, 41.19], [-9.34, 1.19, 38.53], [-12.5, 0.1, 38.45], [-10.91, 5.57, 35.83], [-10.91, 2.28, 35.83], [-9.46, 1.02, 33.4], [-12.66, 0.12, 33.21], [-10.98, 5.65, 30.7], [-10.49, 2.46, 30.94], [-7.76, 3.38, 41.02], [-7.76, 0.09, 41.19], [-6.17, 5.57, 38.53], [-9.33, 4.48, 38.45], [-7.75, 3.38, 35.83], [-7.75, 0.09, 35.83], [-6.09, 5.76, 33.2], [-9.19, 4.36, 33.11], [-7.45, 4.16, 30.24], [-7.99, 0.72, 30.82], [-14.08, 1.19, 41.02], [-14.08, 4.48, 41.19], [-12.5, 3.38, 38.53], [-15.66, 2.29, 38.45], [-14.08, 1.19, 35.83], [-14.08, 4.48, 35.83], [-12.4, 3.43, 33.31], [-15.46, 2.21, 33.07], [-13.5, 1.38, 30.35], [-14.12, 4.62, 30.95], [-17.25, 3.38, 41.02], [-17.25, 0.09, 41.19], [-15.66, 5.57, 38.53], [-18.82, 4.48, 38.45], [-17.24, 3.38, 35.83], [-17.24, 0.09, 35.83], [-15.75, 5.44, 33.37], [-18.95, 4.61, 33.04], [-17.27, 3.39, 30.51], [-16.53, 0.15, 30.79]], "largest_force_eV_per_A": 0.052}, "notes_on_the_results": {"warnings": ["The Fermi level has reached r²SCAN's own conduction band, whose carriers hold it back, so the barriers are less sure. The edges are read just behind the relaxed atoms."]}, "run_times": ["structure search with the learned potential PET-MAD and D3 (180 atoms): 168 s on 16 vCPUs (AMD EPYC).", "r²SCAN+rVV10 potentials and edges of a bulk crystal in our DFT code (3 atoms): 6 s on 16 vCPUs (AMD EPYC).", "HSE06 band edges of a bulk crystal in our DFT code (3 atoms): 7 s on 16 vCPUs (AMD EPYC).", "r²SCAN+rVV10 relaxation of a slab in our DFT code (180 atoms): 1,386 s on 60 vCPUs (Intel Xeon).", "r²SCAN+rVV10 single point of a slab in our DFT code (180 atoms): 1,026 s on 60 vCPUs (Intel Xeon).", "r²SCAN+rVV10 relaxation of a slab in our DFT code, 2 runs (60 to 120 atoms): 58 to 297 s each on 16 vCPUs (AMD EPYC).", "r²SCAN+rVV10 single point of a slab in our DFT code, 2 runs (60 to 120 atoms): 38 to 193 s each on 16 vCPUs (AMD EPYC).", "r²SCAN+rVV10 relaxation of a slab in our DFT code, with no result as it stopped with an error, 2 runs: 986 to 1,535 s each on 16 vCPUs (AMD EPYC, Intel Xeon)."]}